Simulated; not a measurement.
{"material": "Fm-3m Ni(110) on F-43m CdSe(110)", "family": "metals on semiconductors and insulators", "design": {"substrate": "CdSe F-43m", "film": "Ni", "fit": 1}, "method": "One abrupt interface between two stoichiometric slabs in vacuum, at 0 K, with the film strained to the substrate. Indices are on the axes of each space group's standard setting. Each crystal was relaxed beforehand in r²SCAN+rVV10 in VASP. The learned potential PET-MAD ranked its faces and endings, and with D3 chose the arrangement, and but for magnetic metals and some other magnets set the film's thinning and inner displacements and each slab's far face, which DFT holds as they are. r²SCAN+rVV10 in our DFT code (PAW, 480 eV, dipole correction) relaxed up to 6 Å on each side of the interface, and the same atoms of each slab alone, for up to three pairs of endings. The values are those of the pair with the highest work of separation less the cost of its two cuts, which is the potential's less what the bare slabs gain in DFT. Band edges are those of the unstrained bulk crystals in HSE06, plus any spin–orbit shift from r²SCAN in VASP, lined up by the atoms' potentials in each slab's middle, and followed to the interface along any field there.", "check_against_measurements": {"summary": "The barriers were compared with published measurements on 249 pairs, whatever face was measured and with a pair's two barriers related by its measured gap, and were 0.45 eV off for electrons and 0.53 for holes (root mean square), with the largest misses on wide gaps. Their differences between two substrates under one metal beat predicting none, though for electrons only narrowly without the gaps of over 5 eV, but those between two metals on one substrate didn't: they were 0.44 eV off against 0.38, though 70% of those measured at 0.2 eV or more had the right sign. The works were compared with those of 62 pairs, mostly from liquid drops on ceramics or glass and then raised by 28% (the median by which the solid metals' calculated surface energies exceed their liquids' measured surface tensions), and were 0.76 J/m² too high on average, most of all on nitrides, SiC and diamond, and their differences were worse than predicting none (1.04 against 0.54 J/m²). The dipole is unchecked. Where two metals' barriers were calculated to differ by 0.65 eV or more, the measured difference was typically a third of that, so a ranking of metals is the calculation's, and may not hold in real contacts. The 25 electron barriers that were calculated at 0.6 eV or less, with 1.5 eV or more for holes, were 0.5 eV too low on average. About a fifth of the library was added after this comparison: most of its magnets, ordered alloys and semimetals, every crystal of over 24 atoms, and those with Pr, Nd or a noble gas. Eleven electron barriers with those metals, seven of them Cr's, were then 0.77 eV off, or 0.43 without Cr on BN, which was 2.2 eV too low. Three more were stopped unfinished.", "properties": {"electron barrier": {"bar": "missed, with an error in a change of substrate of 0.63 eV, against a bar of 0.40 and 1.31 for predicting no change", "least_change_taken_as_resolved": "0.65 eV"}, "hole barrier": {"bar": "missed, with an error in a change of substrate of 0.80 eV, against a bar of 0.40 and 1.71 for predicting no change", "least_change_taken_as_resolved": "0.8 eV"}}, "failed": {"a barrier's change between two metals on one substrate": "an error of 0.44 eV, against a bar of 0.40 and 0.38 for predicting no change", "work of separation": "an error in a change of 1.04 J/m², against a bar of 0.45 and 0.54 for predicting no change"}}, "known_limit": "Against measurements of liquid metals on crystals with a gap, this method's works of separation did worse than predicting no change. They are those of ideal, clean faces, and can be many times the measured ones, above all on diamond, SiC and nitrides. Our DFT code often warns that a k-mesh, which is shifted off Γ, lacks the crystal's symmetry. For 107 bulk crystals with that warning, the HSE06 gaps were within 0.1 eV of VASP's. Its effect on the slabs is untested.", "warnings": ["Nothing tests how far the two crystals would react in time, or whether this interface could be grown. Other faces, endings or oxygen contents can give very different values."], "caution": "Some of these results are doubtful; see the notes after them.", "substrate": {"formula": "CdSe", "space_group": "F-43m", "lattice_lengths_A": [6.111, 6.111, 6.111], "face": "(110)", "cells_in_the_ending": 1, "outer_planes_before_relaxing": "CdSe, CdSe at 2.2 Å", "on_the_relaxed_bare_face": "each element's outermost atom lies at a depth of 0.0 Å for Se and 0.7 Å for Cd", "hse06_gap_eV": 1.39, "r2scan_rvv10_gap_without_spin_orbit_coupling_eV": 1.01, "spin_orbit_coupling_included": true, "bare_ionisation_energy_eV": 6.18, "bare_electron_affinity_eV": 4.79}, "film": {"formula": "Ni", "space_group": "Fm-3m", "lattice_lengths_A": [3.469, 3.469, 3.469], "face": "(110)", "cells_in_the_ending": 1, "outer_planes_before_relaxing": "Ni, Ni at 1.2 Å, Ni at 2.5 Å", "note": "The lattice lengths are the unstrained crystal's, and the bare levels the strained film's.", "bare_work_function_eV": 4.34}, "fit": "3 cells of Ni(110) on 1 of CdSe(110), with [1-1-2] along [1-10], in 26.4 Å² and 52 atoms; the film is strained by +1.7% and +1.7% in the plane and −1.9% along its normal", "values": {"electron_barrier_eV": -0.27, "hole_barrier_eV": 1.66, "work_of_separation_J_per_m2": 1.93, "shortest_distance_across_A": 2.39, "interface_dipole_eV": -0.18}, "standard_errors": {"electron_barrier_eV": 0.27, "hole_barrier_eV": 0.27, "interface_dipole_eV": 0.27}, "definitions": {"electron_barrier_eV": "The substrate's conduction edge less the Fermi level.", "hole_barrier_eV": "The Fermi level less the substrate's valence edge.", "work_of_separation_J_per_m2": "The energy to part the interface into two relaxed slabs, with the film still strained.", "shortest_distance_across_A": "The shortest distance between an atom of the substrate and one of the film.", "interface_dipole_eV": "How far joining raises the film's levels against the substrate's, from where a common vacuum level puts them.", "standard_errors": "Rough allowances for tied endings, a field in a slab, charge in r²SCAN's bands or a semimetal's gap on the k-mesh. They aren't statistical, and leave out the method's own error."}, "search": ["the learned potential PET-MAD, with D3's dispersion, relaxed 32 placings, and has a work of separation of 2.36 J/m² for this one", "CdSe ends, before relaxing and in one cell of its face, in CdSe, CdSe at 2.2 Å", "in the search, ferromagnetic Ni kept its bulk's structure throughout"], "other_endings": [], "bonding": "shortest distance across 2.39 Å (Ni–Se, the film's atom first); contacts within 1.17 times their covalent radii and 0.7 Å of both atoms' shortest: Ni–Se 18.9 per nm² at 2.39–2.56 Å, Ni–Cd 18.9 per nm² at 2.56–2.79 Å", "structure": {"cell_A": [[4.321, 0.0, 0.0], [0.0, 6.111, 0.0], [0.0, 0.0, 48.0]], "symbols": "Cd Se Cd Se Cd Se Cd Se Cd Se Cd Se Cd Se Cd Se Cd Se Cd Se Cd Se Ni Ni Ni Ni Ni Ni Ni Ni Ni Ni Ni Ni Ni Ni Ni Ni Ni Ni Ni Ni Ni Ni Ni Ni Ni Ni Ni Ni Ni Ni", "substrate_atoms": 22, "positions_from_the_learned_potential_A": [[0.0, 0.48, 7.64], [2.17, 1.69, 6.91], [2.17, 3.07, 9.13], [0.0, 4.6, 9.3], [0.01, 0.04, 11.46], [2.16, 1.57, 11.37], [2.16, 3.06, 13.56], [0.0, 4.58, 13.56], [0.0, 0.0, 15.72], [2.16, 1.53, 15.72], [2.16, 3.06, 17.89], [0.0, 4.58, 17.89], [0.0, 0.0, 20.05], [2.16, 1.53, 20.05], [2.16, 3.06, 22.21], [0.0, 4.58, 22.21], [0.0, 0.06, 24.29], [2.16, 1.56, 24.41], [2.16, 3.12, 26.51], [4.31, 4.62, 26.44], [0.29, 5.75, 28.75], [1.98, 2.09, 29.06], [0.38, 5.9, 41.09], [2.54, 5.9, 39.89], [0.38, 5.9, 38.69], [1.1, 3.87, 37.48], [0.38, 5.9, 36.28], [2.54, 5.9, 35.08], [0.38, 5.9, 33.87], [2.54, 5.9, 32.67], [0.38, 5.9, 31.46], [2.54, 5.9, 30.26], [1.82, 1.83, 41.09], [3.98, 1.83, 39.89], [1.82, 1.83, 38.69], [2.54, 5.9, 37.48], [1.82, 1.83, 36.28], [3.98, 1.83, 35.08], [1.82, 1.83, 33.87], [3.98, 1.83, 32.67], [1.82, 1.83, 31.46], [3.98, 1.83, 30.26], [3.26, 3.87, 41.09], [1.1, 3.87, 39.89], [3.26, 3.87, 38.69], [3.98, 1.83, 37.48], [3.26, 3.87, 36.28], [1.1, 3.87, 35.08], [3.26, 3.87, 33.87], [1.1, 3.87, 32.67], [3.26, 3.87, 31.46], [1.1, 3.87, 30.26]], "relaxed_positions_A": [[0.0, 0.48, 7.64], [2.17, 1.69, 6.91], [2.17, 3.07, 9.13], [0.0, 4.6, 9.3], [0.01, 0.04, 11.46], [2.16, 1.57, 11.37], [2.16, 3.06, 13.56], [0.0, 4.58, 13.56], [0.0, 0.0, 15.72], [2.16, 1.53, 15.72], [2.16, 3.06, 17.89], [0.0, 4.58, 17.89], [0.0, 0.0, 20.05], [2.16, 1.53, 20.05], [2.16, 3.06, 22.21], [0.0, 4.58, 22.21], [0.0, 0.07, 24.29], [2.16, 1.56, 24.38], [2.15, 3.11, 26.52], [4.3, 4.62, 26.4], [0.21, 5.62, 28.79], [1.92, 1.99, 28.97], [0.39, 5.9, 41.13], [2.55, 5.9, 39.93], [0.39, 5.9, 38.72], [1.11, 3.87, 37.52], [0.39, 5.9, 36.32], [2.55, 5.9, 35.11], [0.38, 5.91, 33.89], [2.54, 5.91, 32.69], [0.36, 5.88, 31.45], [2.47, 5.96, 30.29], [1.83, 1.83, 41.13], [3.99, 1.83, 39.93], [1.83, 1.83, 38.72], [2.55, 5.9, 37.52], [1.83, 1.83, 36.32], [3.99, 1.83, 35.11], [1.83, 1.83, 33.9], [4.0, 1.84, 32.67], [1.85, 1.85, 31.53], [4.01, 1.85, 30.2], [3.27, 3.87, 41.13], [1.11, 3.87, 39.93], [3.27, 3.87, 38.72], [3.99, 1.83, 37.52], [3.27, 3.87, 36.32], [1.11, 3.87, 35.11], [3.28, 3.87, 33.89], [1.13, 3.87, 32.7], [3.31, 3.91, 31.44], [1.21, 3.82, 30.32]], "largest_force_eV_per_A": 0.055}, "notes_on_the_results": {"warnings": ["The Fermi level has reached r²SCAN's own conduction band, whose carriers hold it back, so the barriers are less sure. The edges are read just behind the relaxed atoms.", "A negative barrier's size isn't reliable, since the edges were corrected after the charge had settled, and the k-mesh misses the band's extremum. It means that there is little or no barrier, and that the other is about the gap."]}, "run_times": ["structure search with the learned potential PET-MAD and D3 (52 atoms): 92 s on 16 vCPUs (Intel Xeon).", "r²SCAN+rVV10 potentials and edges of a bulk crystal in our DFT code (2 atoms): 6 s on 16 vCPUs (Intel Xeon).", "HSE06 band edges of a bulk crystal in our DFT code (2 atoms): 11 s on 16 vCPUs (Intel Xeon).", "r²SCAN+rVV10 relaxation of a slab in our DFT code, 3 runs (22 to 52 atoms): 31 to 1,031 s each on 16 vCPUs (AMD EPYC, Intel Xeon).", "r²SCAN+rVV10 single point of a slab in our DFT code, 3 runs (22 to 52 atoms): 58 to 719 s each on 16 vCPUs (Intel Xeon)."]}